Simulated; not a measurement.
{"series": "Ordered monolayers: R = undecyl; bare Ta(110); 4.35 molecules per nm²", "what_changes": "the head", "about": "These values are gathered from the members' own records, and the series may have further members that aren't given here. A pair of members is compared in the methods that have both. The methods disagree on it if two put it in opposite orders, each by more than any stated margin, and it's otherwise too close to tell if one is within that margin. Signs are counted likewise. A percentage is null where the mean size is within the margin. Agreement between methods doesn't show that they're right.", "quantities": [{"quantity": "the energy of the equation, per molecule, in eV", "methods_and_checks": ["Plane-wave PAW DFT in VASP 6.6.1, at 0 K with no vibrations. rev-vdW-DF2 relaxed the structures, and r²SCAN+rVV10, optB88-vdW and BEEF-vdW are single points on those. These calculations missed our marks against measured monolayers, as their changes of work function are off by 69 to 87%, mostly too negative, and their energies are unchecked. A second, harder search of 55 random layers found a packing over 0.1 eV lower for 3 of them, by up to 0.3 eV (16%). It moved their changes of work function, which depend strongly on the packing, by about 0.14 eV (12%) on average, and by up to 1.6 eV."], "members": [{"member": "R–COOH → RCOO* + ½ H₂", "note": "A carboxylate has bent over, and binds through its carbon too, with two single C–O bonds. Its dipole is unlike the upright form's.", "rev-vdW-DF2": -4.15, "r²SCAN+rVV10": -4.54, "optB88-vdW": -4.52, "BEEF-vdW": -3.52}, {"member": "R–PO(OH)₂ → RPO₃H* + ½ H₂", "rev-vdW-DF2": -3.89, "r²SCAN+rVV10": -4.11, "optB88-vdW": -4.41, "BEEF-vdW": -3.48}, {"member": "R–SH → RS* + ½ H₂", "rev-vdW-DF2": -3.61, "r²SCAN+rVV10": -3.89, "optB88-vdW": -3.87, "BEEF-vdW": -3.22}], "agreement": {"margin": 0.1, "all methods": {"on_each_member's_sign": {"agree": 3, "disagree": 0}, "on_each_pair's_order": {"agree": 2, "disagree": 0, "too_close_to_tell": 1}}, "r²SCAN+rVV10 against rev-vdW-DF2": {"on_each_member's_sign": {"agree": 3, "disagree": 0}, "on_each_pair's_order": {"agree": 3, "disagree": 0}, "mean_difference": -0.297, "mean_absolute_difference_as_percent_of_the_mean_size": 7.6, "mean_absolute_difference_in_changes_between_members_as_percent_of_their_mean_size": 31.5}, "optB88-vdW against rev-vdW-DF2": {"on_each_member's_sign": {"agree": 3, "disagree": 0}, "on_each_pair's_order": {"agree": 3, "disagree": 0}, "mean_difference": -0.383, "mean_absolute_difference_as_percent_of_the_mean_size": 9.9, "mean_absolute_difference_in_changes_between_members_as_percent_of_their_mean_size": 48.1}, "BEEF-vdW against rev-vdW-DF2": {"on_each_member's_sign": {"agree": 3, "disagree": 0}, "on_each_pair's_order": {"agree": 2, "disagree": 0, "too_close_to_tell": 1}, "mean_difference": 0.477, "mean_absolute_difference_as_percent_of_the_mean_size": 12.3, "mean_absolute_difference_in_changes_between_members_as_percent_of_their_mean_size": 44.4}}}, {"quantity": "the change of work function, in eV", "methods_and_checks": ["Plane-wave PAW DFT in VASP 6.6.1, at 0 K with no vibrations. rev-vdW-DF2 relaxed the structures, and r²SCAN+rVV10, optB88-vdW and BEEF-vdW are single points on those. These calculations missed our marks against measured monolayers, as their changes of work function are off by 69 to 87%, mostly too negative, and their energies are unchecked. A second, harder search of 55 random layers found a packing over 0.1 eV lower for 3 of them, by up to 0.3 eV (16%). It moved their changes of work function, which depend strongly on the packing, by about 0.14 eV (12%) on average, and by up to 1.6 eV."], "members": [{"member": "R–COOH → RCOO* + ½ H₂", "note": "A carboxylate has bent over, and binds through its carbon too, with two single C–O bonds. Its dipole is unlike the upright form's.", "rev-vdW-DF2": -1.53, "r²SCAN+rVV10": -1.71, "optB88-vdW": -1.46, "BEEF-vdW": -1.43}, {"member": "R–PO(OH)₂ → RPO₃H* + ½ H₂", "rev-vdW-DF2": -2.49, "r²SCAN+rVV10": -2.69, "optB88-vdW": -2.46, "BEEF-vdW": -2.41}, {"member": "R–SH → RS* + ½ H₂", "rev-vdW-DF2": -2.36, "r²SCAN+rVV10": -2.53, "optB88-vdW": -2.32, "BEEF-vdW": -2.27}], "agreement": {"margin": 0.3, "all methods": {"on_each_member's_sign": {"agree": 3, "disagree": 0}, "on_each_pair's_order": {"agree": 2, "disagree": 0, "too_close_to_tell": 1}}, "r²SCAN+rVV10 against rev-vdW-DF2": {"on_each_member's_sign": {"agree": 3, "disagree": 0}, "on_each_pair's_order": {"agree": 2, "disagree": 0, "too_close_to_tell": 1}, "mean_difference": -0.183, "mean_absolute_difference_as_percent_of_the_mean_size": 8.6, "mean_absolute_difference_in_changes_between_members_as_percent_of_their_mean_size": 3.1}, "optB88-vdW against rev-vdW-DF2": {"on_each_member's_sign": {"agree": 3, "disagree": 0}, "on_each_pair's_order": {"agree": 2, "disagree": 0, "too_close_to_tell": 1}, "mean_difference": 0.0467, "mean_absolute_difference_as_percent_of_the_mean_size": 2.2, "mean_absolute_difference_in_changes_between_members_as_percent_of_their_mean_size": 4.2}, "BEEF-vdW against rev-vdW-DF2": {"on_each_member's_sign": {"agree": 3, "disagree": 0}, "on_each_pair's_order": {"agree": 2, "disagree": 0, "too_close_to_tell": 1}, "mean_difference": 0.09, "mean_absolute_difference_as_percent_of_the_mean_size": 4.2, "mean_absolute_difference_in_changes_between_members_as_percent_of_their_mean_size": 2.1}}}]}